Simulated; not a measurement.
{"formula": "CuGa5Te8", "space_group": "C2", "property": "second-order optical susceptibility", "method": {"name": "r²SCAN perturbation theory to third order, for the electrons at low frequency with the ions held, on the structure from r²SCAN+rVV10", "program": "The DFT code, with our own scripts for the figures over directions", "known_error": "The error of these figures isn't known, since our tests against measurement counted no such run."}, "notes": ["The response has local fields but no excitons, and keeps r²SCAN's own gap, which is about 0.4 eV on its k-mesh, though a mesh can miss the band edges.", "Copper's filled 3d levels lie too high in r²SCAN, which often makes the gap far too narrow, so the electrons' response may be several times too large.", "If spin–orbit coupling, which this response leaves out, makes the real gap narrower than r²SCAN's is without it, the electrons' response is probably larger, and if it closes or inverts the gap these values don't hold.", "The remaining notes are on the crystal's structure and ground state.", "The ground state's two gaps alone don't show whether spin–orbit coupling has inverted the bands.", "r²SCAN+rVV10 puts Cu's and Ag's filled d levels too high, so such a compound's gap is typically 0.6 to 1.1 eV too narrow, and can close.", "With spin–orbit coupling a gap in r²SCAN+rVV10 is usually too narrow, unless the bands are inverted, so it needn't be nearer the real one than the gap without."], "caution": "Some of these results are doubtful; see the notes after them.", "structure": {"cell": {"a": 8.399, "b": 11.806, "c": 8.395, "beta": 89.92}, "sites": [["Cu", "2a", 0, 0, 0], ["Ga", "2a", 0, 0.4889, 0], ["Ga", "2b", 0, 0.0103, 0.5], ["Ga", "2b", 0, 0.4992, 0.5], ["Ga", "4c", 0.2368, 0.2496, 0.7531], ["Te", "4c", 0.0123, 0.6337, 0.7523], ["Te", "4c", 0.0224, 0.1303, 0.2427], ["Te", "4c", 0.2417, 0.8684, 0.9858], ["Te", "4c", 0.2468, 0.8667, 0.5192]], "relaxed_in": "r²SCAN+rVV10", "starting_structure": "a guess, made by putting other elements into another crystal's structure, and relaxing or resizing it with learned potentials"}, "values": {"powder_d_pm_per_V": null, "largest_d_with_pump_and_harmonic_polarised_alike_pm_per_V": null}, "ground_state": {"method": "r²SCAN+rVV10", "program": "dft", "energy_above_hull_meV_per_atom": 0, "magnetic_order": "none"}, "notes_on_the_results": {"notes": ["This run failed a check, so its figures are only in these notes, as calculated, and aren't given as values. In r²SCAN+rVV10 the least direct gap is only 0.39 eV, under our limit of 0.7 eV, below which a response of third order depends strongly on the gap, and may not be converged.", "d = χ⁽²⁾/2 in pm/V, with x, y and z along a, b and c: d₁₆ = −199, d₂₃ = +149, d₂₂ = −39.8, d₁₄ = −10.8, and symmetry gives the rest.", "Kurtz and Perry's root mean square over orientations, as for a powder, is 151 pm/V. With the pump and its harmonic polarised alike, d reaches 238 pm/V, at θ = 89° from z and φ = 37° from x.", "The electrons' refractive index at low frequency is 3.219 for light polarised along c; 3.242 along b; 3.274 along a (x lies along a, and z is normal to a and b). Miller's ratio, the powder's d over the cube of the mean susceptibility of 9.53, is 0.175 pm/V. The run bounds its own numerical error at 0.98 pm/V in an entry of d.", "The remaining notes are on the crystal's structure and ground state.", "An estimate puts this formula's other structure higher. It rests on a stored DFT result in the DFT code's r²SCAN, shifted by a fit to the scale of the DFT code's r²SCAN+rVV10. Only the shift depends on a structure that a learned potential relaxed."]}, "run_times": {"this_property": ["r²SCAN DFPT Raman tensors and χ⁽²⁾ with their ground state (14 atoms, 48 k-points, 7×7×7 k-mesh for the density and further k-points of its own for the field's response): 53 min on 16 vCPUs (Intel Xeon)."]}}